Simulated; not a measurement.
{"formula": "KCuP2S5", "space_group": "P2_1/c", "property": "orbital make-up of the electronic states", "method": {"name": "r²SCAN, with Löwdin's projections of the states", "program": "our DFT code", "known_error": "In our tests on 61 crystals, our DFT code and VASP agreed within 0.05 eV on a centre and 1 point on a share nine times in ten, but another choice of orbitals often changes a share by 10 to 60% of itself, and typically moves a centre by 0.1 eV, or by 0.3 for an early metal's d and 0.7 for a metal's p."}, "notes": ["Our DFT code projects the states on free atoms' orbitals, made orthogonal by Löwdin's method, and our own script averages over energy, so counts and shares are approximate.", "A shell's centre is the mean energy of the middle 80% of its filled states, over all its element's atoms, and its marks are the means around their 10% and 90% points. Its count includes its share of the bonds, so a formally empty shell has one too.", "Energies are from the valence-band top, and states are counted down to −12 eV, or −17 for K 3p, P 3p and S 3p. A shell may have gaps between its marks, so its centre is a mean and needn't be a level. Weight in a distant band can pull a mark far out, and the centre too.", "The shares of the highest filled and the lowest empty state are means over any states that are degenerate with them. Those within 0.3 eV can differ, since a flatter band nearby can outweigh that state.", "The rest of the states lies in shells that aren't named, such as most elements' outer s, or in no orbital, as between the atoms. Most metals' empty p shells aren't projected on, so their neighbours' counts and shares take in part of that weight.", "The remaining notes are on the crystal's structure and ground state.", "r²SCAN puts Cu's and Ag's filled d levels too high, so such a compound's gap is typically 0.6 to 1.1 eV too narrow, and can close."], "structure": {"cell": {"a": 10.251, "b": 7.499, "c": 12.71, "beta": 120.96}, "sites": [["K", "4e", 0.1226, 0.1375, 0.2242], ["Cu", "4e", 0.3587, 0.6742, 0.1726], ["P", "4e", 0.312, 0.6641, 0.4227], ["P", "4e", 0.3312, 0.0667, 0.0423], ["S", "4e", 0.1282, 0.1763, 0.9684], ["S", "4e", 0.2043, 0.5895, 0.2478], ["S", "4e", 0.2185, 0.6372, 0.9668], ["S", "4e", 0.4326, 0.5205, 0.7177], ["S", "4e", 0.46, 0.2462, 0.5064]], "relaxed_in": "r²SCAN", "starting_structure": "a guess, made by putting other elements into another crystal's structure, and relaxing or resizing it with learned potentials"}, "values": {"filled_shells": {"K 3p": {"electrons_per_atom": 6.0, "centre_eV": -13.62, "lower_mark_eV": -13.8, "upper_mark_eV": -13.5}, "Cu 3d": {"electrons_per_atom": 9.8, "centre_eV": -1.35, "lower_mark_eV": -3.2, "upper_mark_eV": -0.4}, "P 3p": {"electrons_per_atom": 2.9, "centre_eV": null, "lower_mark_eV": null, "upper_mark_eV": -3.2}, "S 3p": {"electrons_per_atom": 4.6, "centre_eV": -3.35, "lower_mark_eV": -6.9, "upper_mark_eV": -1.1}}, "shares_within_0.3_eV_of_the_valence_band_top_percent": {"Cu 3d": 56, "S 3p": 38, "P 3p": 2, "the rest": 4}, "shares_within_0.3_eV_of_the_conduction_band_bottom_percent": {"S 3p": 42, "P 3p": 23, "Cu 3d": 1, "the rest": 34}, "shares_of_the_highest_filled_state_percent": {"Cu 3d": 53, "S 3p": 43, "P 3p": 2, "the rest": 3}, "shares_of_the_lowest_empty_state_percent": {"S 3p": 42, "P 3p": 26, "Cu 3d": 1, "the rest": 31}}, "ground_state": {"method": "r²SCAN", "program": "our DFT code", "energy_above_hull_meV_per_atom": 0, "magnetic_order": "none"}, "notes_on_the_results": {"notes": ["Part of P 3p lies far down, among the s bands, which pull its lower mark down to −14.1 eV, and can pull its centre too, which comes out at −7.79 eV, so neither is given as a value.", "The highest energy at which K 3p holds most of the states is −13.50 eV, with no empty range between that and the next filled states."]}, "run_times": {"this_property": ["Our DFT code, r²SCAN single point with density of states (36 atoms, 36 k-points, 240-point k-mesh for the density of states): 59 s on 16 vCPUs (AMD EPYC)."]}}